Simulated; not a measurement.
{"material": "P6₃/mmc Pt₂B(0001) on I-42m Cu₂CdSnTe₄(101)", "family": "metals on semiconductors and insulators", "design": {"substrate": "Cu2CdSnTe4", "film": "Pt2B", "fit": 1}, "method": "One abrupt interface between two stoichiometric slabs in vacuum, at 0 K, with the film strained to the substrate. Indices are on the axes of each space group's standard setting. Each crystal was relaxed beforehand in r²SCAN+rVV10 in VASP. The learned potential PET-MAD ranked its faces and endings, and with D3 chose the arrangement, and but for magnetic metals and some other magnets set the film's thinning and inner displacements and each slab's far face, which DFT holds as they are. r²SCAN+rVV10 in our DFT code (PAW, 480 eV, dipole correction) relaxed up to 6 Å on each side of the interface, and the same atoms of each slab alone, for up to three pairs of endings. The values are those of the pair with the highest work of separation less the cost of its two cuts, which is the potential's less what the bare slabs gain in DFT. Band edges are those of the unstrained bulk crystals in HSE06, plus any spin–orbit shift from r²SCAN in VASP, lined up by the atoms' potentials in each slab's middle, and followed to the interface along any field there.", "check_against_measurements": {"summary": "The barriers were compared with published measurements on 249 pairs, whatever face was measured and with a pair's two barriers related by its measured gap, and were 0.45 eV off for electrons and 0.53 for holes (root mean square), with the largest misses on wide gaps. Their differences between two substrates under one metal beat predicting none, though for electrons only narrowly without the gaps of over 5 eV, but those between two metals on one substrate didn't: they were 0.44 eV off against 0.38, though 70% of those measured at 0.2 eV or more had the right sign. The works were compared with those of 62 pairs, mostly from liquid drops on ceramics or glass and then raised by 28% (the median by which the solid metals' calculated surface energies exceed their liquids' measured surface tensions), and were 0.76 J/m² too high on average, most of all on nitrides, SiC and diamond, and their differences were worse than predicting none (1.04 against 0.54 J/m²). The dipole is unchecked. Where two metals' barriers were calculated to differ by 0.65 eV or more, the measured difference was typically a third of that, so a ranking of metals is the calculation's, and may not hold in real contacts. The 25 electron barriers that were calculated at 0.6 eV or less, with 1.5 eV or more for holes, were 0.5 eV too low on average. About a fifth of the library was added after this comparison: most of its magnets, ordered alloys and semimetals, every crystal of over 24 atoms, and those with Pr, Nd or a noble gas. Eleven electron barriers with those metals, seven of them Cr's, were then 0.77 eV off, or 0.43 without Cr on BN, which was 2.2 eV too low. Three more were stopped unfinished.", "properties": {"electron barrier": {"bar": "missed, with an error in a change of substrate of 0.63 eV, against a bar of 0.40 and 1.31 for predicting no change", "least_change_taken_as_resolved": "0.65 eV"}, "hole barrier": {"bar": "missed, with an error in a change of substrate of 0.80 eV, against a bar of 0.40 and 1.71 for predicting no change", "least_change_taken_as_resolved": "0.8 eV"}}, "failed": {"a barrier's change between two metals on one substrate": "an error of 0.44 eV, against a bar of 0.40 and 0.38 for predicting no change", "work of separation": "an error in a change of 1.04 J/m², against a bar of 0.45 and 0.54 for predicting no change"}}, "known_limit": "Against measurements of liquid metals on crystals with a gap, this method's works of separation did worse than predicting no change. They are those of ideal, clean faces, and can be many times the measured ones, above all on diamond, SiC and nitrides. Our DFT code often warns that a k-mesh, which is shifted off Γ, lacks the crystal's symmetry. For 107 bulk crystals with that warning, the HSE06 gaps were within 0.1 eV of VASP's. Its effect on the slabs is untested.", "warnings": ["Spin–orbit coupling may close or invert Cu₂CdSnTe₄'s gap, which these edges don't allow for, so they may be out by a few tenths of an eV.", "Nothing tests how far the two crystals would react in time, or whether this interface could be grown. Other faces, endings or oxygen contents can give very different values."], "caution": "Some of these results are doubtful; see the notes after them.", "substrate": {"formula": "Cu2CdSnTe4", "space_group": "I-42m", "lattice_lengths_A": [6.214, 6.214, 12.35], "face": "(101)", "cells_in_the_ending": 1, "outer_planes_before_relaxing": "Te, Sn at 0.6 Å, Te at 1.2 Å, Cu at 2.0 Å", "on_the_relaxed_bare_face": "each element's outermost atom lies at a depth of 0.0 Å for Te, 1.1 Å for Sn, 1.8 Å for Cu and 3.2 Å for Cd", "hse06_gap_eV": 0.51, "r2scan_rvv10_gap_without_spin_orbit_coupling_eV": 0.17, "spin_orbit_coupling_included": true, "bare_ionisation_energy_eV": 5.11, "bare_electron_affinity_eV": 4.6}, "film": {"formula": "Pt2B", "space_group": "P6_3/mmc", "lattice_lengths_A": [2.923, 2.923, 10.326], "face": "(0001)", "cells_in_the_ending": 1, "outer_planes_before_relaxing": "Pt, B at 1.4 Å, Pt at 2.8 Å", "on_the_relaxed_bare_face": "each element's outermost atom lies at a depth of 0.0 Å for Pt and 1.4 Å for B", "note": "The lattice lengths are the unstrained crystal's, and the bare levels the strained film's.", "bare_work_function_eV": 5.44}, "fit": "12 cells of Pt₂B(0001) on 2 of Cu₂CdSnTe₄(101), with [5-4-10] along [11-1], in 85.9 Å² and 172 atoms; the film is strained by −0.2% and −3.1% in the plane and +2.0% along its normal", "values": {"electron_barrier_eV": 0.05, "hole_barrier_eV": 0.46, "work_of_separation_J_per_m2": 1.86, "shortest_distance_across_A": 2.62, "interface_dipole_eV": 0.79}, "standard_errors": {"work_of_separation_J_per_m2": 0.05, "electron_barrier_eV": 0.21, "hole_barrier_eV": 0.21, "interface_dipole_eV": 0.23, "shortest_distance_across_A": 0.04}, "definitions": {"electron_barrier_eV": "The substrate's conduction edge less the Fermi level.", "hole_barrier_eV": "The Fermi level less the substrate's valence edge.", "work_of_separation_J_per_m2": "The energy to part the interface into two relaxed slabs, with the film still strained.", "shortest_distance_across_A": "The shortest distance between an atom of the substrate and one of the film.", "interface_dipole_eV": "How far joining raises the film's levels against the substrate's, from where a common vacuum level puts them.", "standard_errors": "Rough allowances for tied endings, a field in a slab, charge in r²SCAN's bands or a semimetal's gap on the k-mesh. They aren't statistical, and leave out the method's own error."}, "search": ["the learned potential PET-MAD, with D3's dispersion, relaxed 32 placings of 2 pairs of endings, and has a work of separation of 1.63 J/m² for this one", "Cu₂CdSnTe₄ ends, before relaxing and in one cell of its face, in Te, Sn at 0.6 Å, Te at 1.2 Å, Cu at 2.0 Å", "Pt₂B ends, before relaxing and in one cell of its face, in Pt, B at 1.4 Å, Pt at 2.8 Å"], "other_endings": ["in the same DFT with Cu₂CdSnTe₄ ending in Cu, Te at 0.8 Å, Cd at 1.4 Å, Te at 2.0 Å, which ranks 0.10 J/m² behind: electron barrier 0.20 eV, hole barrier 0.31 eV, dipole +0.57 eV and work of separation 1.76 J/m², with a bare ionisation energy of 5.18 eV for Cu₂CdSnTe₄ and Pt–Cu nearest across (its joined cell's furthest atom, of Cd, moved 1.09 Å; less sure, for charge in r²SCAN's own bands and a rearranged bare slab)", "another pair of endings ties with the first, in this ranking or in the potential's alone, so its values could have come first"], "bonding": "shortest distance across 2.62 Å (Pt–Te, the film's atom first); contacts within 1.17 times their covalent radii and 0.7 Å of both atoms' shortest: Pt–Te 8.1 per nm² at 2.62–2.85 Å, Pt–Sn 4.7 per nm² at 2.65–2.76 Å", "structure": {"cell_A": [[-3.107, 6.913, 0.0], [-9.32, -6.913, 0.0], [0.0, 0.0, 50.4]], "symbols": "Cu Te Cd Te Cu Te Sn Te Cu Te Cd Te Cu Te Sn Te Cu Te Cd Te Cu Te Sn Te Cu Te Cd Te Cu Te Sn Te Cu Te Cd Te Cu Te Sn Te Cu Te Cd Te Cu Te Sn Te Cu Te Cd Te Cu Te Sn Te Cu Te Cd Te Cu Te Sn Te Pt B Pt Pt B Pt Pt B Pt Pt B Pt Pt B Pt Pt B Pt Pt B Pt Pt B Pt Pt B Pt Pt B Pt Pt B Pt Pt B Pt Pt B Pt Pt B Pt Pt B Pt Pt B Pt Pt B Pt Pt B Pt Pt B Pt Pt B Pt Pt B Pt Pt B Pt Pt B Pt Pt B Pt Pt B Pt Pt B Pt Pt B Pt Pt B Pt Pt B Pt Pt B Pt Pt B Pt Pt B Pt Pt B Pt Pt B Pt Pt B Pt Pt B Pt", "substrate_atoms": 64, "positions_from_the_learned_potential_A": [[-2.83, 5.9, 7.89], [-4.16, 0.39, 7.02], [-8.72, -4.82, 8.58], [-7.91, -2.07, 8.89], [-9.54, -0.04, 9.42], [-1.6, 1.74, 10.32], [-3.08, 4.05, 10.94], [-10.89, -0.6, 11.54], [-9.32, -5.62, 12.33], [-4.65, 3.18, 13.1], [-9.32, -1.47, 13.71], [-1.54, 0.81, 14.33], [-3.11, 2.69, 15.1], [-10.89, -2.33, 15.9], [-3.11, 6.84, 16.49], [-4.67, 2.19, 17.08], [-9.32, -2.83, 17.88], [-7.75, -0.94, 18.65], [-3.11, 1.33, 19.27], [-10.86, -3.31, 19.88], [-3.11, 5.48, 20.65], [-4.67, 0.46, 21.45], [-9.32, -4.19, 22.04], [-7.78, -1.93, 22.63], [-9.23, 0.03, 23.36], [-1.64, 1.93, 24.16], [-3.17, 4.2, 24.91], [-10.87, -0.43, 25.25], [-9.18, -5.35, 25.95], [-4.62, 3.28, 27.18], [-9.92, -1.36, 27.74], [-1.3, 0.47, 27.8], [-5.93, -1.01, 7.89], [-10.38, 0.39, 7.02], [-5.61, 2.09, 8.58], [-4.8, 4.84, 8.89], [-3.33, -0.04, 9.42], [-7.81, 1.74, 10.32], [-6.19, -2.86, 10.94], [-4.68, -0.6, 11.54], [-6.21, 1.29, 12.33], [-7.75, -3.74, 13.1], [-3.11, -1.47, 13.71], [-7.75, 0.81, 14.33], [-6.21, -4.22, 15.1], [-4.67, -2.33, 15.9], [-6.21, -0.07, 16.49], [-7.78, -4.72, 17.08], [-6.21, 4.09, 17.88], [-1.54, -0.94, 18.65], [-9.32, 1.33, 19.27], [-4.65, -3.31, 19.88], [-6.21, -1.43, 20.65], [-10.89, 0.46, 21.45], [-6.21, 2.72, 22.04], [-4.67, 4.98, 22.63], [-3.12, -0.05, 23.44], [-7.75, 1.94, 24.23], [-6.36, -2.79, 24.95], [-4.7, -0.56, 25.39], [-6.05, 1.47, 26.12], [-8.05, -3.45, 27.17], [-3.46, -1.48, 27.76], [-7.97, 1.08, 27.84], [-4.25, 5.83, 43.38], [-4.94, 4.33, 42.0], [-4.25, 5.85, 40.52], [-4.93, 4.35, 38.11], [-4.25, 5.86, 36.69], [-4.93, 4.35, 35.28], [-4.26, 5.82, 32.89], [-4.91, 4.28, 31.43], [-4.24, 5.87, 30.12], [-6.58, 4.11, 43.38], [-7.27, 2.6, 42.0], [-6.58, 4.12, 40.52], [-7.26, 2.62, 38.11], [-6.58, 4.14, 36.69], [-7.26, 2.62, 35.28], [-6.57, 4.11, 32.89], [-7.24, 2.59, 31.5], [-6.61, 4.12, 30.1], [-3.74, 0.07, 43.38], [-4.42, -1.43, 42.0], [-3.73, 0.09, 40.52], [-4.42, -1.41, 38.11], [-3.73, 0.1, 36.69], [-4.42, -1.41, 35.28], [-3.76, 0.07, 32.9], [-4.48, -1.44, 31.5], [-3.76, 0.04, 30.08], [-4.0, 2.95, 43.38], [-4.68, 1.45, 42.0], [-3.99, 2.97, 40.52], [-4.67, 1.47, 38.11], [-3.99, 2.98, 36.69], [-4.67, 1.47, 35.28], [-4.0, 2.93, 32.83], [-4.67, 1.48, 31.39], [-4.03, 2.98, 29.89], [-8.91, 2.38, 43.38], [-9.6, 0.87, 42.0], [-8.91, 2.39, 40.52], [-9.59, 0.9, 38.11], [-8.91, 2.41, 36.69], [-9.59, 0.9, 35.28], [-8.91, 2.36, 32.86], [-9.64, 0.84, 31.5], [-8.88, 2.33, 30.07], [-6.07, -1.65, 43.38], [-6.75, -3.16, 42.0], [-6.06, -1.64, 40.52], [-6.75, -3.14, 38.11], [-6.06, -1.62, 36.69], [-6.75, -3.14, 35.28], [-6.07, -1.69, 32.94], [-6.74, -3.16, 31.42], [-6.06, -1.67, 30.05], [-6.33, 1.23, 43.38], [-7.01, -0.28, 42.0], [-6.32, 1.24, 40.52], [-7.0, -0.26, 38.11], [-6.32, 1.26, 36.69], [-7.0, -0.26, 35.28], [-6.32, 1.2, 32.86], [-6.95, -0.36, 31.49], [-6.34, 1.19, 30.06], [-11.24, 0.65, 43.38], [-11.93, -0.86, 42.0], [-11.24, 0.66, 40.52], [-11.92, -0.83, 38.11], [-11.24, 0.68, 36.69], [-11.92, -0.83, 35.28], [-11.27, 0.64, 32.94], [-11.89, -0.87, 31.5], [-11.22, 0.63, 30.1], [-8.4, -3.38, 43.38], [-9.08, -4.89, 42.0], [-8.39, -3.37, 40.52], [-9.08, -4.86, 38.11], [-8.39, -3.35, 36.69], [-9.08, -4.86, 35.28], [-8.38, -3.4, 32.85], [-9.06, -4.89, 31.44], [-8.34, -3.44, 29.95], [-8.66, -0.5, 43.38], [-9.34, -2.01, 42.0], [-8.65, -0.49, 40.52], [-9.33, -1.98, 38.11], [-8.65, -0.47, 36.69], [-9.33, -1.98, 35.28], [-8.66, -0.52, 32.87], [-9.31, -2.09, 31.45], [-8.65, -0.57, 30.08], [-1.41, 1.8, 43.38], [-2.09, 0.3, 42.0], [-1.4, 1.82, 40.52], [-2.08, 0.32, 38.11], [-1.4, 1.83, 36.69], [-2.09, 0.32, 35.28], [-1.41, 1.81, 32.85], [-2.12, 0.29, 31.53], [-1.43, 1.79, 30.08], [-10.99, -2.23, 43.38], [-2.35, 3.18, 42.0], [-10.98, -2.22, 40.52], [-2.34, 3.2, 38.11], [-10.98, -2.2, 36.69], [-2.34, 3.2, 35.28], [-10.98, -2.25, 32.86], [-2.41, 3.17, 31.41], [-10.97, -2.24, 30.04]], "relaxed_positions_A": [[-2.83, 5.9, 7.89], [-4.16, 0.39, 7.02], [-8.72, -4.82, 8.58], [-7.91, -2.07, 8.89], [-9.54, -0.04, 9.42], [-1.6, 1.74, 10.32], [-3.08, 4.05, 10.94], [-10.89, -0.6, 11.54], [-9.32, -5.62, 12.33], [-4.65, 3.18, 13.1], [-9.32, -1.47, 13.71], [-1.54, 0.81, 14.33], [-3.11, 2.69, 15.1], [-10.89, -2.33, 15.9], [-3.11, 6.84, 16.49], [-4.67, 2.19, 17.08], [-9.32, -2.83, 17.88], [-7.75, -0.94, 18.65], [-3.11, 1.33, 19.27], [-10.86, -3.31, 19.88], [-3.11, 5.48, 20.65], [-4.67, 0.46, 21.45], [-9.32, -4.19, 22.04], [-7.78, -1.93, 22.63], [-9.22, 0.04, 23.36], [-1.64, 1.94, 24.16], [-3.16, 4.23, 24.92], [-10.84, -0.41, 25.27], [-9.16, -5.32, 25.91], [-4.62, 3.29, 27.18], [-9.97, -1.38, 27.76], [-1.24, 0.48, 27.78], [-5.93, -1.01, 7.89], [-10.38, 0.39, 7.02], [-5.61, 2.09, 8.58], [-4.8, 4.84, 8.89], [-3.33, -0.04, 9.42], [-7.81, 1.74, 10.32], [-6.19, -2.86, 10.94], [-4.68, -0.6, 11.54], [-6.21, 1.29, 12.33], [-7.75, -3.74, 13.1], [-3.11, -1.47, 13.71], [-7.75, 0.81, 14.33], [-6.21, -4.22, 15.1], [-4.67, -2.33, 15.9], [-6.21, -0.07, 16.49], [-7.78, -4.72, 17.08], [-6.21, 4.09, 17.88], [-1.54, -0.94, 18.65], [-9.32, 1.33, 19.27], [-4.65, -3.31, 19.88], [-6.21, -1.43, 20.65], [-10.89, 0.46, 21.45], [-6.21, 2.72, 22.04], [-4.67, 4.98, 22.63], [-3.11, -0.05, 23.43], [-7.74, 1.94, 24.23], [-6.34, -2.78, 24.94], [-4.66, -0.57, 25.41], [-6.01, 1.47, 26.1], [-8.05, -3.42, 27.18], [-3.45, -1.46, 27.78], [-7.93, 1.07, 27.83], [-4.32, 5.89, 43.36], [-5.0, 4.38, 41.98], [-4.32, 5.9, 40.5], [-5.0, 4.41, 38.09], [-4.31, 5.92, 36.67], [-5.0, 4.41, 35.26], [-4.26, 5.8, 32.86], [-4.95, 4.31, 31.41], [-4.26, 5.85, 30.08], [-6.65, 4.16, 43.36], [-7.33, 2.65, 41.98], [-6.65, 4.17, 40.5], [-7.33, 2.68, 38.09], [-6.64, 4.19, 36.67], [-7.33, 2.68, 35.26], [-6.59, 4.1, 32.85], [-7.27, 2.57, 31.49], [-6.66, 4.11, 30.09], [-3.8, 0.13, 43.36], [-4.48, -1.38, 41.98], [-3.8, 0.14, 40.5], [-4.48, -1.35, 38.09], [-3.8, 0.16, 36.67], [-4.48, -1.35, 35.26], [-3.78, 0.08, 32.86], [-4.47, -1.44, 31.5], [-3.78, 0.05, 30.08], [-4.06, 3.01, 43.36], [-4.74, 1.5, 41.98], [-4.06, 3.02, 40.5], [-4.74, 1.53, 38.09], [-4.06, 3.04, 36.67], [-4.74, 1.53, 35.26], [-4.02, 2.93, 32.79], [-4.71, 1.46, 31.39], [-4.05, 2.99, 29.89], [-8.98, 2.43, 43.36], [-9.66, 0.93, 41.98], [-8.98, 2.45, 40.5], [-9.66, 0.95, 38.09], [-8.97, 2.46, 36.67], [-9.66, 0.95, 35.26], [-8.94, 2.32, 32.83], [-9.64, 0.82, 31.47], [-8.9, 2.31, 30.04], [-6.13, -1.6, 43.36], [-6.81, -3.11, 41.98], [-6.13, -1.59, 40.5], [-6.81, -3.08, 38.09], [-6.13, -1.57, 36.67], [-6.81, -3.08, 35.26], [-6.08, -1.71, 32.89], [-6.73, -3.18, 31.39], [-6.08, -1.67, 30.04], [-6.39, 1.28, 43.36], [-7.07, -0.23, 41.98], [-6.39, 1.29, 40.5], [-7.07, -0.2, 38.09], [-6.39, 1.31, 36.67], [-7.07, -0.2, 35.26], [-6.36, 1.18, 32.84], [-6.98, -0.35, 31.46], [-6.35, 1.21, 30.04], [-11.31, 0.7, 43.36], [-11.99, -0.8, 41.98], [-11.31, 0.72, 40.5], [-11.99, -0.78, 38.09], [-11.3, 0.73, 36.67], [-11.99, -0.78, 35.26], [-11.28, 0.61, 32.88], [-11.93, -0.91, 31.48], [-11.23, 0.59, 30.08], [-8.46, -3.33, 43.36], [-9.14, -4.83, 41.98], [-8.46, -3.31, 40.5], [-9.14, -4.81, 38.09], [-8.46, -3.3, 36.67], [-9.14, -4.81, 35.26], [-8.37, -3.43, 32.79], [-9.08, -4.92, 31.41], [-8.36, -3.45, 29.94], [-8.72, -0.45, 43.36], [-9.4, -1.95, 41.98], [-8.72, -0.43, 40.5], [-9.4, -1.93, 38.09], [-8.72, -0.42, 36.67], [-9.4, -1.93, 35.26], [-8.67, -0.54, 32.83], [-9.34, -2.09, 31.43], [-8.66, -0.59, 30.03], [-1.47, 1.86, 43.36], [-2.15, 0.35, 41.98], [-1.47, 1.87, 40.5], [-2.15, 0.37, 38.09], [-1.47, 1.89, 36.67], [-2.15, 0.37, 35.26], [-1.41, 1.79, 32.83], [-2.14, 0.27, 31.52], [-1.44, 1.76, 30.06], [-11.05, -2.18, 43.36], [-2.41, 3.23, 41.98], [-11.05, -2.16, 40.5], [-2.41, 3.26, 38.09], [-11.05, -2.15, 36.67], [-2.41, 3.26, 35.26], [-10.97, -2.27, 32.82], [-2.41, 3.14, 31.4], [-10.99, -2.29, 30.03]], "largest_force_eV_per_A": 0.065}, "notes_on_the_results": {"warnings": ["The Fermi level has reached r²SCAN's own conduction band, whose carriers hold it back, so the barriers are less sure. The edges are read just behind the relaxed atoms."]}, "run_times": ["structure search with the learned potential PET-MAD and D3 (172 atoms): 280 s on 16 vCPUs (AMD EPYC).", "r²SCAN+rVV10 potentials and edges of a bulk crystal in our DFT code (8 atoms): 8 s on 16 vCPUs (AMD EPYC).", "HSE06 band edges of a bulk crystal in our DFT code (8 atoms): 22 s on 16 vCPUs (Intel Xeon).", "r²SCAN+rVV10 relaxation of a slab in our DFT code, 5 runs (64 to 172 atoms): 95 to 735 s each on 16 vCPUs (AMD EPYC).", "r²SCAN+rVV10 single point of a slab in our DFT code, 2 runs (172 atoms): 438 to 658 s each on 60 vCPUs (Intel Xeon).", "r²SCAN+rVV10 single point of a slab in our DFT code, 3 runs (64 to 108 atoms): 93 to 202 s each on 16 vCPUs (AMD EPYC)."]}